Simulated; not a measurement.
{"series": "Interstitial B at the ⟨100⟩ edge dislocation in bcc elements", "what_changes": "the host", "about": "These values are gathered from the members' own records, and the series may have further members that aren't given here. A pair of members is compared in the methods that have both. The methods disagree on it if two put it in opposite orders, each by more than any stated margin, and it's otherwise too close to tell if one is within that margin. Signs are counted likewise. A percentage is null where the mean size is within the margin. Agreement between methods doesn't show that they're right.", "quantities": [{"quantity": "the binding energy at the best place found, in eV (positive for attraction)", "methods_and_checks": ["Plane-wave PAW DFT, on periodic arrays of dislocations 1 to 4 nm apart. PBEsol relaxed the structures, or RPBE those of Fe, Co and Ni, and the other methods are single points. This kind of calculation narrowly missed its check against measurements. r²SCAN gave 9 of 13 bindings within a factor of 1.5 (median error 18%), while H in Al, N in Fe, O in Ta and Ag in Al were 36 to 70% too weak. Differences between like cases had 13 of 16 signs right, but a median error of 53%, where 50% was allowed. That covers only the hosts Al, Fe, Ni, Cu, Ag, Ta and W."], "members": [{"member": "Mo", "PBEsol": 3.39, "r²SCAN": 3.43, "RPBE": 3.09}, {"member": "Ta", "PBEsol": 2.26, "r²SCAN": 2.21, "RPBE": 2.02}, {"member": "W", "PBEsol": 3.9, "r²SCAN": 4.0, "RPBE": 3.61}], "agreement": {"margin": 0.03, "all methods": {"on_each_member's_sign": {"agree": 3, "disagree": 0}, "on_each_pair's_order": {"agree": 3, "disagree": 0}}, "r²SCAN against PBEsol": {"on_each_member's_sign": {"agree": 3, "disagree": 0}, "on_each_pair's_order": {"agree": 3, "disagree": 0}, "mean_difference": 0.03, "mean_absolute_difference_as_percent_of_the_mean_size": 2.0, "mean_absolute_difference_in_changes_between_members_as_percent_of_their_mean_size": 9.1}, "RPBE against PBEsol": {"on_each_member's_sign": {"agree": 3, "disagree": 0}, "on_each_pair's_order": {"agree": 3, "disagree": 0}, "mean_difference": -0.277, "mean_absolute_difference_as_percent_of_the_mean_size": 8.7, "mean_absolute_difference_in_changes_between_members_as_percent_of_their_mean_size": 3.7}}}]}